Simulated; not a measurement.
{"formula": "LuY15O24", "space_group": "C2", "property": "effective masses", "method": {"name": "r²SCAN without spin–orbit coupling or phonons, as the bare bands' conductivity masses, averaged over each edge's carriers at 300 K", "program": "The DFT code and BoltzTraP2 26.3.1", "known_error": "We have no test on bands as narrow as its holes', whose masses depend strongly on the functional, and whose real carriers often hop as small polarons, while in our tests the electrons' masses of 12 semiconductors were 8% off HSE06's."}, "notes": ["A carrier's mass is the harmonic mean over directions.", "The distance to the next band is the least at one k-point, among the states within 0.1 eV of the edge.", "r²SCAN puts lutetium's filled 4f level too high, so it may form the valence top here or mix into it, where a real crystal's doesn't.", "Coordinates of k are in the reciprocal axes of the conventional cell.", "The remaining notes are on the crystal's structure and ground state.", "The gap in r²SCAN is typically 20 to 30% too narrow, by our tests."], "structure": {"cell": {"a": 14.973, "b": 10.594, "c": 10.593, "beta": 134.95}, "sites": [["Lu", "2a", 0, 0.0005, 0], ["Y", "2a", 0, 0.4996, 0], ["Y", "2b", 0, 0.4345, 0.5], ["Y", "2b", 0, 0.9348, 0.5], ["Y", "4c", 0.0001, 0.2166, 0.2495], ["Y", "4c", 0.0008, 0.7181, 0.25], ["Y", "4c", 0.2169, 0.9677, 0.9676], ["Y", "4c", 0.218, 0.467, 0.4684], ["Y", "4c", 0.2496, 0.2166, 0.2816], ["Y", "4c", 0.2494, 0.7179, 0.2168], ["O", "4c", 0.0964, 0.8492, 0.9893], ["O", "4c", 0.0985, 0.0874, 0.7078], ["O", "4c", 0.0985, 0.3469, 0.2077], ["O", "4c", 0.0985, 0.5874, 0.4892], ["O", "4c", 0.1284, 0.0741, 0.2777], ["O", "4c", 0.1302, 0.358, 0.7821], ["O", "4c", 0.1298, 0.5773, 0.9779], ["O", "4c", 0.1301, 0.858, 0.479], ["O", "4c", 0.139, 0.1182, 0.0201], ["O", "4c", 0.1407, 0.315, 0.5203], ["O", "4c", 0.1413, 0.6185, 0.2615], ["O", "4c", 0.1411, 0.8153, 0.7622]], "relaxed_in": "r²SCAN", "starting_structure": "a guess, made by putting other elements into another crystal's structure, and relaxing or resizing it with learned potentials"}, "values": {"electron_mass_mₑ": 0.57, "electron_density_of_states_mass_mₑ": 0.55, "effective_density_of_conduction_states_at_300_K_per_cm3": 1e+19, "conduction_bottom_at": "Γ", "distance_to_the_next_conduction_band_eV": 0.48, "hole_mass_mₑ": 5.5, "hole_masses_by_direction_mₑ": {"along b": 3.1, "at 15° from c": 8.0, "at 15° from the normal to the bc plane": 9.9}, "hole_density_of_states_mass_mₑ": 7.4, "effective_density_of_valence_states_at_300_K_per_cm3": 5.1e+20, "valence_top_at": "near k = (0.5, 0, 0)", "distance_to_the_next_valence_band_eV": 0.01}, "ground_state": {"method": "r²SCAN", "program": "dft", "energy_above_hull_meV_per_atom": 1, "magnetic_order": "none"}, "run_times": {"this_property": ["r²SCAN single point with band energies, 6 runs (40 atoms, 24 k-points): from 14 s (bands at 1 k-point) to 3.1 min (bands at 320 k-points) on 16 vCPUs (AMD EPYC), summing to 10 min.", "BoltzTraP2, band interpolation and Boltzmann transport (40 atoms, 14 bands, 417 irreducible k-points): 6 s on 4 vCPUs (Intel Xeon).", "Together these used 2.8 vCPU-hours."]}}